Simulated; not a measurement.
{"reaction": "Sn(CH3)4 + N2H4 → Sn(NH2NH)(CH3)3 + CH4", "what": "Protolysis in the gas: the NH2NH of N2H4 takes the place of CH3 on Sn, and that leaves with its H.", "about": "One reaction of two uncharged molecules in the gas. The first is a precursor for atomic layer or chemical vapour deposition, a fragment of one or the product of its earlier exchanges, and the other a co-reactant, etchant, by-product or radical that it may meet. Such reactions run where doses overlap, and are only analogues of those on a surface. The reaction was listed by rule, so the same pair may react faster in another way, and its molecules may never have been made. Each is taken as a monomer, though some, such as BH3 and many of Al's, dimerise. Formulas show which atoms are joined, and no multiple bonds.", "method": {"program": "PySCF 2.15.1, in Gaussian basis sets with density fitting. Elements beyond Kr have scalar-relativistic core potentials, and lighter ones no relativity.", "search": "The learned potential OrbMol-v2 searched each molecule's shapes, conformers and spins. It sought the path from random guesses with the bonds half made, and by drawing the free molecules together, and followed each saddle down on both sides. Isomers of one complex are taken to interconvert freely.", "structures": "The lowest few forms of each molecule and the lowest path's saddles were relaxed in ωB97X-D3(BJ), in def2-TZVP with def2-SVP on C and H. So were that path's intermediates, and the reactants' complex and the deepest one where the potential binds them by over 34 kJ/mol, in one whole spin. That functional also gave the harmonic vibrations (by finite differences), the dipoles, the Mayer bond orders and the Hirshfeld charges, whose free atoms are spherical, spin-restricted Hartree–Fock ones.", "energies": "Single points on those structures in def2-TZVPD, with no counterpoise correction. ωB97M-V is the main method, and each molecule has the spin that is lowest in it. Open shells are unrestricted, and so is a singlet saddle, pair's complex or molecule with a partly filled d shell, where ωB97X-D3(BJ) finds that lower. Those states were tested for stability only in that functional, from which the others start. The d⁰ molecules of Cr, Ru and Os were tested too, unless a doubt says otherwise, but are taken as open shells only where all four functionals prefer that by 8 kJ/mol or more, since exact exchange favours it. Other singlet molecules are restricted and untested. r²SCAN has no exact exchange, and usually puts barriers too low. Spin–orbit coupling is left out, but for the levels of free O, OH and halogen atoms, which are from separate first-order PBE0 runs in our DFT code.", "CCSD(T)": "On restricted Hartree–Fock orbitals with a frozen core, in def2-TZVPP, plus MP2's change on going to def2-QZVPP. It isn't extrapolated to a complete basis. Transition metals' outer s and p shells, and the d shells of Ga to Br and In to I, are correlated in these valence bases with no counterpoise correction, which overbinds their saddles and complexes (by up to 26 kJ/mol, or 39%, in a few tests in MP2).", "thermal_terms": "Ideal gases at 1 bar, of rigid rotors with unscaled harmonic vibrations, each in one conformer. The entropy of modes under about 100 cm⁻¹ is damped by Grimme's formula. All the methods share these terms.", "rates": "Transition-state theory from the free reactants over each saddle, with Eckart's tunnelling. That is in series with their meeting, as hard spheres 5 Å across, and with the products' parting, by detailed balance with such a meeting (or for a single product, with its falling apart at kT/h). They're forward rates, in the limit of high pressure, with any complex in a steady state. An error of 10 kJ/mol changes one eightfold at 300 °C. The shared entropies' error can be tenfold too, and isn't in the spread."}, "known_errors": ["Against measurements on small molecules, ωB97M-V missed three of our five marks. Its reaction enthalpies are off by 7 kJ/mol on average (8%) in 27 cases with no transition metal, which passed, and by 20 (24%) in 14 with one, which missed. Its 16 rates of abstraction are off threefold on average, which passed. Its 12 other rates are off twentyfold, and their changes between like cases by 106%, which missed. The worst are its only two of transition metals: Ti(NMe2)4 with NH3 is ten million times too slow, for no known reason, and Fe(CO)4 with H2, which changes spin, 20,000 times too fast. Its 20 activation energies are off by 7 kJ/mol (42%), which missed. In that order CCSD(T), which lacks that Ti case, is off by 6%, 16%, elevenfold, eightfold and 21%. Four more cases have no calculated rate. Nearly all the rates are of silanes and germanes, and none is of Mo, W, Ru, Rh or Ir, nor of an exchange between centres, a silylation, an addition to an oxo or a transfer of O.", "In 47 random cases with a rate, most of them small, a separate search from other random starts gave one over ten times higher in 1 (2%), by 300,000 times, and over ten times lower in 2.", "DFT refines only the potential's lowest saddle for a stage, unless that fails. "], "molecules": {"Sn(CH3)4": {"spin": "singlet", "reacting_bonds": ["Sn–C 2.14 Å, order 1.02"], "charges_e": ["Sn +0.52"], "dipole_D": 0.0, "symmetry_number": 12}, "N2H4": {"spin": "singlet", "reacting_bonds": ["H–N 1.02 Å, order 0.99"], "dipole_D": 2.04, "symmetry_number": 2}, "Sn(NH2NH)(CH3)3": {"spin": "singlet", "reacting_bonds": ["Sn–N 2.04 Å, order 0.85; summed over that group's 2 donor atoms, 0.89"], "charges_e": ["Sn +0.56"], "dipole_D": 1.36, "symmetry_number": 1}, "CH4": {"spin": "singlet", "reacting_bonds": ["H–C 1.10 Å, order 1.00"], "dipole_D": 0.0, "symmetry_number": 12}}, "reaction_enthalpy_at_298_K_kJ_mol": {"ωB97M-V": -23.1, "PW6B95-D3(BJ)": -23.5, "PBE0-D3(BJ)": -19.8, "r²SCAN-D4": -26.7, "CCSD(T)": -23.7, "range": "6.9 kJ/mol, 30% of their mean size", "signs": "agree"}, "of_which_zero_point_kJ_mol": -4.8, "reaction_entropy_at_298_K_J_mol_K": -2.3, "ωB97M-V_reaction_free_energy_at_1_bar_kJ_mol": {"100 °C": -21.9, "200 °C": -21.3, "300 °C": -20.7, "400 °C": -20.0}, "paths": [{"whole_spin": "singlet", "tries": 128, "path": "The lowest found. A lower one may exist.", "stages": [{"saddle_between": "the reactants' complex and the products' complex, by descents on the potential, whose saddle is like this one", "imaginary_mode_cm-1": "1012i", "enthalpy_over_the_free_reactants_at_298_K_kJ_mol": {"ωB97M-V": 165.8, "PW6B95-D3(BJ)": 166.4, "PBE0-D3(BJ)": 156.0, "r²SCAN-D4": 146.2, "CCSD(T)": 165.3, "range": "20.2 kJ/mol, 13% of their mean size", "signs": "agree"}, "of_which_zero_point_kJ_mol": -9.7, "entropy_at_298_K_J_mol_K": -142.9, "parting": ["Sn–C 2.70 Å, order 0.45", "H–N 1.17 Å, order 0.57"], "forming": ["Sn–N 2.19 Å, order 0.52; summed over that group's 2 donor atoms, 0.57", "H–C 1.59 Å, order 0.44"], "charge_on_the_first_reactants_atoms_e": -0.1, "structure_Å": "Sn 0.00 0.00 0.00; C 1.00 2.26 -1.07; H 1.07 2.30 -2.18; H 1.96 1.84 -0.73; H 1.00 3.31 -0.72; C -1.47 -1.46 0.62; H -0.97 -2.40 0.90; H -2.18 -1.69 -0.18; H -2.04 -1.11 1.49; C 1.09 0.50 1.75; H 1.02 -0.30 2.50; H 2.14 0.69 1.51; H 0.67 1.42 2.19; C 0.90 -0.89 -1.70; H 0.27 -0.70 -2.59; H 1.89 -0.46 -1.89; H 0.98 -1.98 -1.57; N -2.34 1.21 -1.68; H -2.51 0.21 -1.73; H -1.79 1.47 -2.49; N -1.53 1.48 -0.52; H -2.12 1.90 0.20; H -0.54 2.04 -0.77"}]}], "rates": {"°C": [100, 200, 300, 400], "log10_rate_constant_cm3_per_molecule_and_s": {"ωB97M-V": [-36.8, -31.9, -28.6, -26.2], "PW6B95-D3(BJ)": [-36.9, -31.9, -28.6, -26.3], "PBE0-D3(BJ)": [-35.4, -30.8, -27.7, -25.5], "r²SCAN-D4": [-34.1, -29.7, -26.8, -24.7], "CCSD(T)": [-36.7, -31.8, -28.5, -26.2], "range": [2.8, 2.2, 1.8, 1.6]}, "ωB97M-V_log10_chance_per_collision": [-27.4, -22.5, -19.3, -17.0], "ωB97M-V_limited_at_300_°C_by": "a saddle", "ωB97M-V_tunnelling_factor_at_the_highest_saddle": [2.1, 1.5, 1.3, 1.2]}, "run_times": ["search over shapes, conformers and spins, with the learned potential OrbMol-v2, 4 runs (5 to 18 atoms): 9 to 50 s each on 4 vCPUs (AMD EPYC, Intel Xeon).", "ωB97X-D3(BJ) relaxations and vibrations, and single points in four functionals, in PySCF, 2 runs (17 to 18 atoms): 384 to 638 s each on 8 vCPUs (AMD EPYC, Intel Xeon).", "ωB97X-D3(BJ) relaxations and vibrations, and single points in four functionals, in PySCF, 2 runs (5 to 6 atoms): 15 to 35 s each on 4 vCPUs (AMD EPYC).", "search for a reaction's path, with the learned potential OrbMol-v2, 2 runs (23 atoms): 728 to 1,374 s each on 16 vCPUs (AMD EPYC).", "ωB97X-D3(BJ) saddle search and vibrations, and single points in four functionals, in PySCF (23 atoms): 1,320 s on 8 vCPUs (AMD EPYC).", "CCSD(T) in a triple-zeta basis, and MP2 in that and a quadruple-zeta one, in PySCF (23 atoms): 12,168 s on 32 vCPUs (AMD EPYC).", "CCSD(T) in a triple-zeta basis, and MP2 in that and a quadruple-zeta one, in PySCF, 2 runs (17 to 18 atoms): 1,463 to 2,060 s each on 16 vCPUs (AMD EPYC).", "CCSD(T) in a triple-zeta basis, and MP2 in that and a quadruple-zeta one, in PySCF, 2 runs (5 to 6 atoms): 7 to 22 s each on 4 vCPUs (AMD EPYC)."]}